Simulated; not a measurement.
{"formula": "TaSbF10", "space_group": "P-1", "property": "orbital make-up of the electronic states", "method": {"name": "r²SCAN+rVV10, with Löwdin's projections of the states", "program": "our DFT code", "known_error": "In our tests on 61 crystals, our DFT code and VASP agreed within 0.05 eV on a centre and 1 point on a share nine times in ten, but another choice of orbitals often changes a share by 10 to 60% of itself, and typically moves a centre by 0.1 eV, or by 0.3 for an early metal's d and 0.7 for a metal's p."}, "notes": ["Our DFT code projects the states on free atoms' orbitals, made orthogonal by Löwdin's method, and our own script averages over energy, so counts and shares are approximate.", "A shell's centre is the mean energy of the middle 80% of its filled states, over all its element's atoms, and its marks are the means around their 10% and 90% points. Its count includes its share of the bonds, so a formally empty shell has one too.", "What a shell has below the lowest energy that is counted, as in the 2s bands of N, O and F, is left out, so its count can be short.", "Energies are from the valence-band top, and states are counted down to −12 eV, or −17 for Sb 5s. A shell may have gaps between its marks, so its centre is a mean and needn't be a level. Weight in a distant band can pull a mark far out, and the centre too.", "The shares of the highest filled and the lowest empty state are means over any states that are degenerate with them. Those within 0.3 eV can differ, since a flatter band nearby can outweigh that state.", "The rest of the states lies in shells that aren't named, such as most elements' outer s, or in no orbital, as between the atoms. Most metals' empty p shells aren't projected on, so their neighbours' counts and shares take in part of that weight.", "These states are calculated without spin–orbit coupling, which would split Sb 5p and Ta 5d.", "The remaining notes are on the crystal's structure and ground state.", "The gap of a halide in r²SCAN+rVV10 is typically 25 to 35% too narrow, by our tests."], "caution": "The crystal's structure or ground state is in some doubt; see the notes after the results.", "structure": {"cell": {"a": 5.563, "b": 7.283, "c": 9.018, "alpha": 86.27, "beta": 72.08, "gamma": 79.37}, "sites": [["Ta", "2i", 0.1703, 0.3708, 0.2168], ["Sb", "2i", 0.4792, 0.2258, 0.6756], ["F", "2i", 0.0158, 0.7821, 0.8334], ["F", "2i", 0.0785, 0.3318, 0.4304], ["F", "2i", 0.2181, 0.5311, 0.0445], ["F", "2i", 0.1726, 0.4281, 0.7135], ["F", "2i", 0.2182, 0.9443, 0.3483], ["F", "2i", 0.283, 0.0619, 0.6421], ["F", "2i", 0.3485, 0.5751, 0.2842], ["F", "2i", 0.3743, 0.1916, 0.8914], ["F", "2i", 0.4326, 0.6917, 0.5305], ["F", "2i", 0.4838, 0.2207, 0.166]], "relaxed_in": "r²SCAN+rVV10", "starting_structure": "a guess, made by putting other elements into another crystal's structure, and relaxing or resizing it with learned potentials"}, "values": {"filled_shells": {"Ta 5d": {"electrons_per_atom": 2.0, "centre_eV": -3.12, "lower_mark_eV": -4.4, "upper_mark_eV": -2.0}, "Sb 5s": {"electrons_per_atom": 0.6, "centre_eV": -6.95, "lower_mark_eV": -7.2, "upper_mark_eV": -4.8}, "Sb 5p": {"electrons_per_atom": 0.8, "centre_eV": -3.52, "lower_mark_eV": -4.9, "upper_mark_eV": -1.5}, "F 2p": {"electrons_per_atom": 5.5, "centre_eV": -1.61, "lower_mark_eV": -3.8, "upper_mark_eV": -0.3}}, "shares_within_0.3_eV_of_the_valence_band_top_percent": {"F 2p": 99}, "shares_within_0.3_eV_of_the_conduction_band_bottom_percent": {"Sb 5s": 38, "F 2p": 30, "Ta 5d": 18, "Sb 5p": 1, "the rest": 13}, "shares_of_the_highest_filled_state_percent": {"F 2p": 99, "the rest": 1}, "shares_of_the_lowest_empty_state_percent": {"Sb 5s": 41, "F 2p": 29, "Ta 5d": 12, "the rest": 19}}, "ground_state": {"method": "r²SCAN+rVV10", "program": "our DFT code", "energy_above_hull_meV_per_atom": 2, "magnetic_order": "none"}, "notes_on_the_results": {"notes": ["The remaining notes are on the crystal's structure and ground state.", "The crystal's relaxation moved far from the starting structure."]}, "run_times": {"this_property": ["Our DFT code, r²SCAN+rVV10 single point with density of states (24 atoms, 60 k-points, 616-point k-mesh for the density of states): 68 s on 16 vCPUs (AMD EPYC)."]}}